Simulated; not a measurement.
{"title": "A molecule breaks one of a surface atom's bonds (the etchant: HF; the proton's relay: none; the surface: diamond(111), with one F on each top C atom; the site: 1; the bond: to *C (a back bond); the atom's end groups: F₃; the atom's bonds to the solid: 1; the earlier steps: 2 × F₂)", "sort": "a molecule breaks one of a surface atom's bonds", "series": [{"series": "A molecule breaks one of a surface atom's bonds (the proton's relay: none; the surface: diamond(111), with one F on each top C atom; the site: 1; the bond: to *C (a back bond); the atom's end groups: F₃; the atom's bonds to the solid: 1; the earlier steps: 2 × F₂)", "what_changes": "the etchant", "here": "HF"}, {"series": "A molecule breaks one of a surface atom's bonds (the etchant: HF; the proton's relay: none; the atom's end groups: F₃; the atom's bonds to the solid: 1; the earlier steps: 2 × F₂; the kind of bond: one to the solid)", "what_changes": "the surface and its site", "here": "diamond(111), with one F on each top C atom; site 1; (*C)CF₃; bond to *C (a back bond)"}, {"series": "A molecule breaks one of a surface atom's bonds (the etchant: HF; the proton's relay: none; the surface: diamond(111), with one F on each top C atom; the site: 1; the atom's end groups at first: F; the kind of bond: one to the solid; the earlier steps' gas: F₂)", "what_changes": "the number of earlier steps on that atom", "here": "2, (*C)CF₃, bond to *C (a back bond)"}], "method": "The structures were to be converged with r²SCAN+rVV10 on a slab, in VASP 6.6.1, after any search for them with a learned potential.", "no_result": "The potential found no product of an earlier step that holds together. ", "run_times": ["r²SCAN+rVV10 relaxation in VASP, with the learned potential PET-MAD choosing the steps (128 atoms): 2,823 s on 32 vCPUs (AMD EPYC).", "r²SCAN+rVV10 single point in VASP, after a rough start in RPBE (128 atoms): 578 s on 32 vCPUs (AMD EPYC).", "search for the lowest product with the learned potential PET-MAD and D3(BJ) (130 atoms): 347 s on 16 vCPUs (AMD EPYC)."]}